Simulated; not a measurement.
{"title": "Ordered monolayers of R–COOH (R = pentafluorophenyl) on bare Ru(0001)", "method": "Plane-wave PAW DFT in VASP 6.6.1, at 0 K with no vibrations. rev-vdW-DF2 relaxed the structures, and r²SCAN+rVV10, optB88-vdW and BEEF-vdW are single points on those. The three vdW-DFs use VASP's recommended PAW datasets at 500 eV, and r²SCAN+rVV10 harder ones at 600 eV. The single points have real-space projectors, a dipole correction and on a metal a finer mesh of k-points than the relaxations. Smearing is Gaussian, of 0.15 eV on a metal and otherwise 0.03, and energies are extrapolated to none. At each density, rigid molecules with extended chains were packed from random starts, the learned potential PET-MAD-S with D3 relaxed and varied the best of those, and DFT relaxed the lowest few. The free molecule is the lowest of up to four conformers, with its chain extended. Further searches started with a ring lying flat on the face, and at each density also with an upright molecule beside it. That one had to stay bound to the face.", "known_errors": "This kind of calculation missed our marks against measured monolayers, each of which was compared at its measured density, or else at the one with the lowest energy per molecule. For 33 layers the change of work function was off by 0.5 to 0.6 eV (69 to 87%, by the functional), mostly too negative, which is about as poor as guessing one value. Only 8 of those were measured from a clean face, and there rev-vdW-DF2 was off by 0.4 eV (56%). The tilts of 22 were off by 23° (109%), mostly too large. The thicknesses of 13 were off by 18%, and the densities of 18 by 19%, both mostly too small. The energies are unchecked. A second, harder search of 55 random layers found a packing over 0.1 eV lower for 3 of them, by up to 0.3 eV (16%). It moved their changes of work function, which depend strongly on the packing, by about 0.14 eV (12%) on average, and by up to 1.6 eV. Finer k-points moved 16 layers' energies by at most 0.02 eV (0.3% on average). The layer is a perfect crystal with at most three molecules in its cell, on a flat face. So small a cell can space the heads unevenly, which overstates a layer's crowding. A real layer has disordered chains, domains and pinholes, and may rebuild the face, as thiolates do on Cu, Ag and Au by binding adatoms. The search started from the stated form of the head, with acidic protons free to move, so another form may be lower. No barrier to forming the layer, or to its falling apart, was calculated. The energies leave out the entropy that a gas loses on binding, and any solvent, so they don't by themselves say which density forms. ", "face": {"name": "bare Ru(0001)", "made": "The slab was cut from the bulk crystal, with 4 atomic layers. The lowest 2 are held at the bulk's places. It keeps the lattice constants of r²SCAN+rVV10, and was relaxed again in each layer's own cell."}, "molecule": {"formula": "C₇HF₅O₂", "smiles": "OC(=O)c1c(F)c(F)c(F)c(F)c1F", "R": "pentafluorophenyl"}, "equation": "R–COOH → RCOO* + ½ H₂", "notation": "* marks what is on the face, and a negative energy is downhill from the clean face and the gas. A tilt is from the face's normal, and the thickness runs from the clean face's highest atom to each molecule's highest, both other than H, and is averaged over the cell's molecules. The change of work function is that of the vacuum level over the face, against that under the slab.", "layers": [{"molecules_per_nm²": 3.97, "area_per_molecule_Å²": 25.2, "molecules_in_the_cell": 2, "k_points": "5×8", "energy_of_the_equation_per_molecule_eV": {"rev-vdW-DF2": -1.87, "r²SCAN+rVV10": -2.13, "optB88-vdW": -2.14, "BEEF-vdW": -1.55}, "energy_per_area_in_rev-vdW-DF2_eV_per_nm²": -7.4, "change_of_work_function_eV": {"rev-vdW-DF2": -0.02, "r²SCAN+rVV10": -0.06, "optB88-vdW": 0.06, "BEEF-vdW": 0.2}, "work_function_of_the_clean_slab_eV": {"rev-vdW-DF2": 5.35, "r²SCAN+rVV10": 5.17, "optB88-vdW": 5.32, "BEEF-vdW": 5.23}, "tilt_of_each_tail_degrees": [2, 9], "thickness_Å": 8.3, "each_molecule's_bonds_to_the_face_Å": ["O–Ru 2.09, O–Ru 2.12", "O–Ru 2.07, O–Ru 2.10"], "packings_relaxed_with_the_potential": 80, "DFT's_other_packings_above_it_eV_per_molecule": [0.0, 0.01]}, {"molecules_per_nm²": 3.17, "area_per_molecule_Å²": 31.5, "molecules_in_the_cell": 2, "k_points": "5×6", "energy_of_the_equation_per_molecule_eV": {"rev-vdW-DF2": -1.86, "r²SCAN+rVV10": -2.19, "optB88-vdW": -1.91, "BEEF-vdW": -0.92}, "energy_per_area_in_rev-vdW-DF2_eV_per_nm²": -5.9, "change_of_work_function_eV": {"rev-vdW-DF2": 1.08, "r²SCAN+rVV10": 1.15, "optB88-vdW": 1.16, "BEEF-vdW": 1.33}, "work_function_of_the_clean_slab_eV": {"rev-vdW-DF2": 5.35, "r²SCAN+rVV10": 5.17, "optB88-vdW": 5.32, "BEEF-vdW": 5.23}, "tilt_of_each_tail_degrees": [90, 3], "thickness_Å": 6.1, "each_molecule's_bonds_to_the_face_Å": ["O–Ru 2.02, C–Ru 2.17, C–Ru 2.17, C–Ru 2.17, C–Ru 2.17, C–Ru 2.17, C–Ru 2.19", "O–Ru 2.07, O–Ru 2.08"], "packings_relaxed_with_the_potential": 78, "DFT's_other_packings_above_it_eV_per_molecule": [0.06, 0.09, 0.11], "doubts": ["Some of these results are doubtful; see the notes after them."], "notes_on_the_results": {"doubts": ["A ring has leant over, and binds the metal through its own carbons, so its values are unlike an upright layer's, which in BEEF-vdW is often the lower."]}}, {"molecules_per_nm²": 2.65, "area_per_molecule_Å²": 37.8, "molecules_in_the_cell": 2, "k_points": "5×5", "energy_of_the_equation_per_molecule_eV": {"rev-vdW-DF2": -2.25, "r²SCAN+rVV10": -2.6, "optB88-vdW": -2.25, "BEEF-vdW": -1.33}, "energy_per_area_in_rev-vdW-DF2_eV_per_nm²": -6.0, "change_of_work_function_eV": {"rev-vdW-DF2": 0.54, "r²SCAN+rVV10": 0.57, "optB88-vdW": 0.61, "BEEF-vdW": 0.78}, "work_function_of_the_clean_slab_eV": {"rev-vdW-DF2": 5.36, "r²SCAN+rVV10": 5.17, "optB88-vdW": 5.33, "BEEF-vdW": 5.24}, "tilt_of_each_tail_degrees": [90, 2], "thickness_Å": 5.7, "each_molecule's_bonds_to_the_face_Å": ["O–Ru 2.07, O–Ru 2.08, C–Ru 2.15, C–Ru 2.15, C–Ru 2.17, C–Ru 2.18, C–Ru 2.21, C–Ru 2.21, C–Ru 2.69", "O–Ru 2.07, O–Ru 2.08"], "packings_relaxed_with_the_potential": 68, "doubts": ["Some of these results are doubtful; see the notes after them."], "notes_on_the_results": {"doubts": ["A ring has leant over, and binds the metal through its own carbons, so its values are unlike an upright layer's, which in BEEF-vdW is often the lower."]}}], "between_the_densities": {"molecules_per_nm²_with_the_lowest_energy_per_molecule": {"rev-vdW-DF2": 2.65, "r²SCAN+rVV10": 2.65, "optB88-vdW": 2.65, "BEEF-vdW": 3.97}, "one_density_is_within_0.05_eV_of_the_lowest_in_every_method": false, "energy_of_each_added_molecule_eV": {"from 2.65 to 3.17 per nm²": {"rev-vdW-DF2": 0.1, "r²SCAN+rVV10": -0.1, "optB88-vdW": -0.3, "BEEF-vdW": 1.1}, "from 3.17 to 3.97 per nm²": {"rev-vdW-DF2": -1.9, "r²SCAN+rVV10": -1.9, "optB88-vdW": -3.0, "BEEF-vdW": -4.1}}, "note": "An added molecule's energy is a small difference between two layers, which magnifies their errors several times."}, "structure_of_one_layer": {"molecules_per_nm²": 3.97, "cell_Å": [[-2.697, 9.343, 0.0], [-5.394, 0.0, 0.0], [0.0, 0.0, 30.0]], "atoms_Å": ["Ru -2.70 1.56 1.00 held", "Ru -1.35 0.78 3.13 held", "Ru -2.70 1.55 5.27", "Ru -1.36 0.80 7.36", "Ru -4.05 3.89 1.00 held", "Ru -2.70 3.11 3.13 held", "Ru -4.05 3.89 5.27", "Ru -2.68 3.15 7.30", "Ru -5.39 6.23 1.00 held", "Ru -4.05 5.45 3.13 held", "Ru -5.40 6.23 5.28", "Ru -4.05 5.44 7.37", "Ru -6.74 8.56 1.00 held", "Ru -5.39 7.79 3.13 held", "Ru -6.74 8.57 5.28", "Ru -5.40 7.74 7.37", "Ru -5.39 1.56 1.00 held", "Ru -4.05 0.78 3.13 held", "Ru -5.40 1.55 5.27", "Ru -4.05 0.79 7.35", "Ru -1.35 3.89 1.00 held", "Ru -5.39 3.11 3.13 held", "Ru -1.35 3.90 5.26", "Ru -5.41 3.13 7.31", "Ru -2.70 6.23 1.00 held", "Ru -6.74 5.45 3.13 held", "Ru -2.70 6.23 5.27", "Ru -6.77 5.43 7.31", "Ru -4.05 8.56 1.00 held", "Ru -2.70 7.79 3.13 held", "Ru -4.05 8.56 5.28", "Ru -2.68 7.78 7.31", "O -4.20 5.53 9.45", "C -4.74 6.52 10.05", "O -5.28 7.53 9.47", "C -4.71 6.50 11.53", "C -3.70 5.83 12.25", "F -2.70 5.18 11.61", "C -3.65 5.84 13.64", "F -2.66 5.19 14.28", "C -4.63 6.52 14.37", "F -4.58 6.53 15.70", "C -5.65 7.17 13.69", "F -6.61 7.82 14.38", "C -5.69 7.15 12.30", "F -6.73 7.78 11.71", "O -1.59 1.00 9.44", "C -2.74 1.07 10.00", "O -3.87 0.96 9.41", "C -2.78 1.34 11.46", "C -3.82 2.09 12.03", "F -4.77 2.67 11.27", "C -3.89 2.32 13.41", "F -4.89 3.06 13.92", "C -2.92 1.78 14.25", "F -2.99 1.99 15.57", "C -1.87 1.03 13.71", "F -0.94 0.49 14.52", "C -1.81 0.83 12.33", "F -0.79 0.08 11.87"]}, "run_times": ["rev-vdW-DF2 relaxation of a molecule in VASP, with the learned potential PET-MAD-S choosing the steps, 2 runs (15 atoms): 304 to 451 s each on 32 vCPUs (AMD EPYC).", "single points of a molecule in VASP, in rev-vdW-DF2, optB88-vdW, BEEF-vdW (15 atoms): 378 s on 32 vCPUs (AMD EPYC).", "single points of a molecule in VASP, in r²SCAN+rVV10 (15 atoms): 400 s on 32 vCPUs (AMD EPYC).", "rev-vdW-DF2 relaxation of a molecule in VASP, with the learned potential PET-MAD-S choosing the steps (2 atoms): 160 s on 8 vCPUs (AMD EPYC).", "single points of a molecule in VASP, in rev-vdW-DF2, optB88-vdW, BEEF-vdW (2 atoms): 206 s on 8 vCPUs (AMD EPYC).", "single points of a molecule in VASP, in r²SCAN+rVV10 (2 atoms): 183 s on 8 vCPUs (AMD EPYC).", "search over packings with the learned potential PET-MAD-S and D3, 5 runs (60 to 76 atoms): 252 to 572 s each on 32 vCPUs (AMD EPYC, Intel Xeon).", "rev-vdW-DF2 relaxation in VASP, with the learned potential PET-MAD-S choosing the steps, 8 runs (60 to 76 atoms): 1,371 to 3,801 s each on 32 vCPUs (AMD EPYC, Intel Xeon).", "rev-vdW-DF2 relaxation in VASP, with the learned potential PET-MAD-S choosing the steps, 15 runs (24 to 48 atoms): 777 to 2,685 s each on 16 vCPUs (AMD EPYC, Intel Xeon).", "single points in VASP, in rev-vdW-DF2, optB88-vdW, BEEF-vdW, 7 runs (60 to 76 atoms): 3,704 to 5,266 s each on 32 vCPUs (AMD EPYC, Intel Xeon).", "single points in VASP, in rev-vdW-DF2, optB88-vdW, BEEF-vdW, 7 runs (32 to 48 atoms): 3,665 to 7,009 s each on 16 vCPUs (AMD EPYC, Intel Xeon).", "single points in VASP, in r²SCAN+rVV10, 6 runs (32 to 76 atoms): 2,460 to 12,889 s each on 32 vCPUs (AMD EPYC, Intel Xeon).", "single points in VASP, in rev-vdW-DF2, with spin, 3 runs (60 to 76 atoms): 1,308 to 2,123 s each on 32 vCPUs (AMD EPYC, Intel Xeon).", "search over packings with the learned potential PET-MAD-S and D3, 2 runs (38 atoms): 191 to 278 s each on 16 vCPUs (AMD EPYC, Intel Xeon)."]}